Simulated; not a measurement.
{"material": "Fm-3m CeO₂(110) on P-43m Cu₃TaSe₄(110)", "family": "junctions of semiconductors and insulators", "design": {"substrate": "Cu3TaSe4", "film": "CeO2", "fit": 1}, "method": "One abrupt interface between two stoichiometric slabs in vacuum, at 0 K, with the film strained to the substrate. Indices are on the axes of each space group's standard setting. Each crystal was relaxed beforehand in r²SCAN+rVV10 in VASP. The learned potential PET-MAD ranked its faces and endings, and with D3 chose the arrangement, and but for magnetic metals and some other magnets set the film's thinning and inner displacements and each slab's far face, which DFT holds as they are. r²SCAN+rVV10 in our DFT code (PAW, 480 eV, dipole correction) relaxed up to 6 Å on each side of the interface, and the same atoms of each slab alone, for up to three pairs of endings. The values are those of the pair with the highest work of separation less the cost of its two cuts, which is the potential's. That pair's bare substrate is then looked up in a table, made once beforehand, of the slabs that this library's calculations relaxed for the same cut of that face. The lowest in the same cell and on the same k-mesh is taken, unless one on another mesh, or in a smaller cell that tiles this one, is clearly lower. Any with more paired anions is passed over. The table's slab is run as it stands, in this cell and on this k-mesh, and here it's 0.12 J/m² lower than the search's own. So the work of separation, the substrate's bare levels and the dipole are that slab's. The bare film is the search's own, and may not be its lowest. The field that carries the joined cell's band edges to the interface is still fitted with the search's own slab. Band edges are those of the unstrained bulk crystals in HSE06, plus any spin–orbit shift, lined up by the atoms' potentials in each slab's middle, and followed to the interface along any field there. The spin–orbit shifts of Cu₃TaSe₄ and CeO₂ are from r²SCAN in VASP.", "check_against_measurements": {"summary": "The valence offsets were compared with published measurements on 103 pairs, whatever face was measured, and the conduction offsets on 40, many of them derived from measured gaps. They were 0.91 and 0.93 eV off (root mean square). Half of the valence offsets were within 0.38 eV, but 19 missed by over 1 eV, and the worst by 3.9 eV. Sorted afterwards, those with a face that is said to be made neutral by a partly filled plane, or with a warning of a field, did no better than predicting no change, and those with a gap of over 6 eV were about 1.2 eV off. The work and the dipole are unchecked. About a fifth of the library was added after this comparison: most of its magnets, ordered alloys and semimetals, every crystal of over 24 atoms, and those with Pr, Nd or a noble gas.", "properties": {"valence offset": {"bar": "missed, with a mean error in a change of 0.92 eV, against a bar of 0.35 and 1.76 for predicting no change", "least_change_taken_as_resolved": "0.95 eV"}, "conduction offset": {"bar": "missed, with a mean error in a change of 0.70 eV, against a bar of 0.35 and 1.42 for predicting no change", "least_change_taken_as_resolved": "0.95 eV"}}}, "known_limit": "Our DFT code often warns that a k-mesh, which is shifted off Γ, lacks the crystal's symmetry. For 107 bulk crystals with that warning, the HSE06 gaps were within 0.1 eV of VASP's. Its effect on the slabs is untested.", "warnings": ["Nothing tests how far the two crystals would react in time, or whether this interface could be grown. Other faces, endings or oxygen contents can give very different values."], "caution": "Some of these results are doubtful; see the notes after them.", "substrate": {"formula": "Cu3TaSe4", "space_group": "P-43m", "lattice_lengths_A": [5.619, 5.619, 5.619], "face": "(110)", "cells_in_the_ending": 1, "outer_planes_before_relaxing": "CuSe, CuTaSe₂ at 2.0 Å (the cut goes through a plane of Cu₂Se₂, and leaves it partly filled, with CuSe)", "on_the_relaxed_bare_face": "each element's outermost atom lies at a depth of 0.0 Å for Se, 1.9 Å for Ta and 2.0 Å for Cu", "hse06_gap_eV": 2.39, "r2scan_rvv10_gap_without_spin_orbit_coupling_eV": 1.74, "spin_orbit_coupling_included": true, "bare_ionisation_energy_eV": 7.17, "bare_electron_affinity_eV": 4.78}, "film": {"formula": "CeO2", "space_group": "Fm-3m", "lattice_lengths_A": [5.422, 5.422, 5.422], "face": "(110)", "cells_in_the_ending": 1, "outer_planes_before_relaxing": "CeO₂, CeO₂ at 1.9 Å", "on_the_relaxed_bare_face": "each element's outermost atom lies at a depth of 0.0 Å for O and 0.1 Å for Ce", "note": "The lattice lengths are the unstrained crystal's, and the bare levels the strained film's.", "hse06_gap_eV": 3.48, "r2scan_rvv10_gap_without_spin_orbit_coupling_eV": 2.23, "spin_orbit_coupling_included": true, "bare_ionisation_energy_eV": 6.18, "bare_electron_affinity_eV": 2.71}, "fit": "2 cells of CeO₂(110) on 1 of Cu₃TaSe₄(110), with [001] along [001], in 44.7 Å² and 100 atoms; the film is strained by +3.6% and +3.6% in the plane and −3.1% along its normal", "values": {"valence_offset_eV": -1.69, "conduction_offset_eV": -0.61, "work_of_separation_J_per_m2": 0.79, "shortest_distance_across_A": 1.97, "interface_dipole_eV": -2.68, "alignment": "staggered (type II), with the lower conduction edge in CeO₂ and the higher valence edge in Cu₃TaSe₄"}, "standard_errors": {}, "definitions": {"valence_offset_eV": "The film's valence edge less the substrate's.", "conduction_offset_eV": "The film's conduction edge less the substrate's.", "work_of_separation_J_per_m2": "The energy to part the interface into two relaxed slabs, with the film still strained.", "shortest_distance_across_A": "The shortest distance between an atom of the substrate and one of the film.", "interface_dipole_eV": "How far joining raises the film's levels against the substrate's, from where a common vacuum level puts them."}, "search": ["the learned potential PET-MAD, with D3's dispersion, relaxed 32 placings, and has a work of separation of 1.03 J/m² for this one, against its own bare slabs", "Cu₃TaSe₄ ends, before relaxing and in one cell of its face, in CuSe, CuTaSe₂ at 2.0 Å (the cut goes through a plane of Cu₂Se₂, and leaves it partly filled, with CuSe)", "CeO₂ ends, before relaxing and in one cell of its face, in CeO₂, CeO₂ at 1.9 Å"], "other_endings": [], "bonding": "shortest distance across 1.97 Å (O–Cu, the film's atom first); contacts within 1.17 times their covalent radii and 0.7 Å of both atoms' shortest: O–Cu 4.5 per nm² at 1.97–2.03 Å, Ce–Se 6.7 per nm² at 3.10–3.77 Å", "structure": {"cell_A": [[5.619, 0.0, 0.0], [0.0, 7.947, 0.0], [0.0, 0.0, 51.2]], "symbols": "Se Cu Cu Ta Se Se Se Cu Cu Se Cu Ta Se Se Se Cu Cu Se Cu Ta Se Se Se Cu Cu Se Cu Ta Se Se Se Cu Cu Se Cu Ta Se Se Cu Se Ce O O Ce O O Ce O O Ce O O Ce O O Ce O O Ce O O Ce O O Ce O O Ce O O Ce O O Ce O O Ce O O Ce O O Ce O O Ce O O Ce O O Ce O O Ce O O Ce O O", "substrate_atoms": 40, "positions_from_the_learned_potential_A": [[4.29, 4.2, 6.61], [3.06, 6.09, 7.1], [0.01, 4.0, 8.63], [2.81, 3.97, 8.57], [1.39, 6.02, 8.72], [1.41, 2.01, 8.56], [4.22, 0.0, 10.6], [2.75, 1.96, 10.58], [2.86, 5.93, 10.65], [4.2, 3.93, 10.59], [0.0, 0.0, 12.59], [2.81, 0.0, 12.59], [1.4, 2.0, 12.59], [1.4, 5.95, 12.59], [4.22, 3.97, 14.57], [2.81, 5.96, 14.58], [2.81, 1.99, 14.58], [4.22, 0.0, 14.59], [0.0, 3.97, 16.57], [2.81, 3.97, 16.57], [1.4, 5.97, 16.57], [1.4, 1.98, 16.57], [4.22, 0.0, 18.54], [2.81, 1.99, 18.55], [2.81, 5.96, 18.55], [4.22, 3.97, 18.56], [0.0, 0.0, 20.54], [2.81, 0.0, 20.54], [1.4, 2.0, 20.54], [1.4, 5.95, 20.54], [4.21, 4.05, 22.46], [2.77, 6.02, 22.59], [2.83, 2.02, 22.47], [4.22, 0.03, 22.54], [0.05, 4.03, 24.41], [2.83, 3.9, 24.46], [1.56, 6.0, 24.73], [1.36, 1.99, 24.4], [3.18, 5.55, 26.59], [4.27, 3.46, 26.3], [3.77, 1.46, 44.46], [5.07, 7.41, 44.59], [2.47, 3.45, 44.59], [0.96, 7.43, 42.95], [2.36, 1.47, 42.81], [5.16, 1.46, 42.8], [3.77, 1.47, 40.89], [5.17, 7.42, 40.95], [2.37, 7.42, 40.95], [0.96, 3.45, 39.11], [2.36, 1.46, 39.11], [5.17, 1.46, 39.11], [3.77, 1.46, 37.25], [5.17, 3.45, 37.25], [2.36, 7.42, 37.25], [0.96, 7.42, 35.39], [2.36, 1.46, 35.4], [5.17, 1.46, 35.39], [3.77, 1.46, 33.54], [5.17, 7.42, 33.54], [2.36, 3.45, 33.54], [0.97, 7.43, 31.74], [2.34, 1.44, 31.7], [5.15, 1.53, 31.66], [3.77, 1.43, 29.79], [5.19, 7.38, 29.98], [2.37, 7.41, 29.84], [0.79, 7.41, 28.11], [2.26, 1.4, 28.05], [5.26, 1.33, 28.13], [3.77, 5.44, 44.46], [5.07, 3.44, 44.59], [2.47, 7.42, 44.59], [0.96, 3.45, 42.95], [2.36, 5.44, 42.81], [5.16, 5.43, 42.8], [3.77, 5.44, 40.89], [5.17, 3.45, 40.95], [2.37, 3.45, 40.95], [0.96, 7.42, 39.11], [2.36, 5.44, 39.11], [5.17, 5.44, 39.11], [3.77, 5.44, 37.25], [5.17, 7.42, 37.25], [2.36, 3.45, 37.25], [0.96, 3.45, 35.39], [2.36, 5.44, 35.4], [5.17, 5.44, 35.39], [3.77, 5.44, 33.54], [5.17, 3.45, 33.54], [2.36, 7.42, 33.54], [0.93, 3.48, 31.71], [2.3, 5.44, 31.67], [5.1, 5.39, 31.71], [3.68, 5.51, 29.77], [5.28, 3.56, 29.68], [2.47, 3.39, 29.85], [1.1, 3.16, 28.11], [1.85, 5.36, 28.1], [4.59, 6.19, 27.79]], "relaxed_positions_A": [[4.29, 4.2, 6.61], [3.06, 6.09, 7.1], [0.01, 4.0, 8.63], [2.81, 3.97, 8.57], [1.39, 6.02, 8.72], [1.41, 2.01, 8.56], [4.22, 0.0, 10.6], [2.75, 1.96, 10.58], [2.86, 5.93, 10.65], [4.2, 3.93, 10.59], [0.0, 0.0, 12.59], [2.81, 0.0, 12.59], [1.4, 2.0, 12.59], [1.4, 5.95, 12.59], [4.22, 3.97, 14.57], [2.81, 5.96, 14.58], [2.81, 1.99, 14.58], [4.22, 0.0, 14.59], [0.0, 3.97, 16.57], [2.81, 3.97, 16.57], [1.4, 5.97, 16.57], [1.4, 1.98, 16.57], [4.22, 0.0, 18.54], [2.81, 1.99, 18.55], [2.81, 5.96, 18.55], [4.22, 3.97, 18.56], [0.0, 0.0, 20.54], [2.81, 0.0, 20.54], [1.4, 2.0, 20.54], [1.4, 5.95, 20.54], [4.22, 4.04, 22.45], [2.78, 6.01, 22.59], [2.84, 2.01, 22.46], [4.23, 0.02, 22.54], [0.05, 4.03, 24.44], [2.81, 3.9, 24.45], [1.57, 6.01, 24.75], [1.35, 1.99, 24.38], [3.2, 5.54, 26.64], [4.22, 3.42, 26.3], [3.77, 1.49, 44.52], [5.08, 7.44, 44.65], [2.48, 3.48, 44.65], [0.96, 7.45, 43.01], [2.37, 1.49, 42.87], [5.16, 1.49, 42.86], [3.77, 1.5, 40.96], [5.18, 7.45, 41.01], [2.38, 7.45, 41.01], [0.96, 3.48, 39.17], [2.37, 1.49, 39.17], [5.18, 1.49, 39.17], [3.77, 1.49, 37.31], [5.18, 3.48, 37.31], [2.37, 7.45, 37.31], [0.96, 7.45, 35.46], [2.37, 1.49, 35.46], [5.18, 1.49, 35.46], [3.77, 1.49, 33.6], [5.18, 7.45, 33.6], [2.37, 3.48, 33.6], [0.98, 7.45, 31.78], [2.35, 1.47, 31.76], [5.17, 1.56, 31.71], [3.77, 1.44, 29.84], [5.19, 7.41, 30.03], [2.37, 7.43, 29.9], [0.82, 7.44, 28.15], [2.29, 1.42, 28.09], [5.3, 1.38, 28.19], [3.77, 5.46, 44.52], [5.08, 3.47, 44.65], [2.48, 7.45, 44.65], [0.96, 3.48, 43.01], [2.37, 5.46, 42.87], [5.16, 5.46, 42.86], [3.77, 5.47, 40.96], [5.18, 3.47, 41.01], [2.38, 3.48, 41.01], [0.96, 7.45, 39.17], [2.37, 5.46, 39.17], [5.18, 5.46, 39.17], [3.77, 5.46, 37.31], [5.18, 7.45, 37.31], [2.37, 3.48, 37.31], [0.96, 3.48, 35.46], [2.37, 5.46, 35.46], [5.18, 5.46, 35.46], [3.77, 5.46, 33.6], [5.18, 3.48, 33.6], [2.37, 7.45, 33.6], [0.94, 3.5, 31.75], [2.32, 5.45, 31.73], [5.12, 5.41, 31.76], [3.71, 5.52, 29.82], [5.27, 3.6, 29.74], [2.46, 3.41, 29.88], [1.09, 3.21, 28.14], [1.87, 5.4, 28.15], [4.62, 6.18, 27.85]], "largest_force_eV_per_A": 0.017}, "notes_on_the_results": {"warnings": ["Cu₃TaSe₄'s bare levels, and so the dipole, are those of its partly filled plane, and may be far from a real surface's. So may the line-up, where the crystals hardly bond.", "Alone, the slab of Cu₃TaSe₄ has rearranged, moving an atom of Cu by 3.9 Å. Its bare levels are that slab's, and the work is measured against it.", "The method joins the film to the table's slab again only where under 0.5 J/m² of work is left, so this joined cell is the search's own, and may not be the lowest. A lower one would have a higher work, and could have another line-up and dipole.", "The comparison with measurements had each search's own bare slabs and joined cell, so it doesn't test a work that is found this way."]}, "run_times": ["structure search with the learned potential PET-MAD and D3 (100 atoms): 232 s on 16 vCPUs (AMD EPYC).", "r²SCAN+rVV10 potentials and edges of a bulk crystal in our DFT code (8 atoms): 5 s on 16 vCPUs (AMD EPYC).", "HSE06 band edges of a bulk crystal in our DFT code (8 atoms): 12 s on 16 vCPUs (AMD EPYC).", "r²SCAN+rVV10 potentials and edges of a bulk crystal in our DFT code (3 atoms): 14 s on 16 vCPUs (AMD EPYC).", "HSE06 band edges of a bulk crystal in our DFT code (3 atoms): 74 s on 16 vCPUs (AMD EPYC).", "r²SCAN+rVV10 relaxation of a slab in our DFT code, 2 runs (60 to 100 atoms): 584 to 4,077 s each on 16 vCPUs (AMD EPYC).", "r²SCAN+rVV10 single point of a slab in our DFT code, 2 runs (60 to 100 atoms): 657 to 2,122 s each on 16 vCPUs (Intel Xeon).", "r²SCAN+rVV10 relaxation of a slab in our DFT code (40 atoms): 50 s on 16 vCPUs (AMD EPYC).", "r²SCAN+rVV10 single point of a slab in our DFT code (40 atoms): 34 s on 16 vCPUs (AMD EPYC).", "r²SCAN+rVV10 single point of the table's slab in our DFT code (40 atoms): 54 s on 16 vCPUs (AMD EPYC).", "HSE06 band edges of Cu₃TaSe₄, at listed points and over the zone, in our DFT code (8 atoms): 18 s on 16 vCPUs (AMD EPYC).", "HSE06 band edges of CeO₂, at listed points and over the zone, in our DFT code (3 atoms): 7 s on 16 vCPUs (AMD EPYC)."]}